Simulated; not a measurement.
{"formula": "Cu3GaAl2Se6", "space_group": "C2", "property": "band gap", "method": {"name": "HSE06, without phonons or spin–orbit coupling, but for the values that name the coupling", "program": "dft", "known_error": "In our tests on 80 compounds of Cu or Ag, HSE06 missed the measured gap by 0.35 eV on average, and was usually too narrow."}, "values": {"band_gap_eV": 1.92, "gap_type": "direct", "valence_top_at": "Γ", "conduction_bottom_at": "Γ", "least_direct_gap_eV": 1.92, "band_gap_with_spin_orbit_eV": 1.9}, "structure": {"cell": {"a": 7.919, "b": 11.061, "c": 12.521, "beta": 108.43}, "sites": [["Cu", "2a", 0, 0, 0], ["Cu", "2b", 0, 0.2517, 0.5], ["Cu", "4c", 0.1665, 0.5008, 0.3336], ["Cu", "4c", 0.1666, 0.75, 0.8328], ["Ga", "4c", 0.1668, 0.2505, 0.8337], ["Al", "2a", 0, 0.5005, 0], ["Al", "2b", 0, 0.7507, 0.5], ["Al", "4c", 0.1669, 1.0006, 0.3334], ["Se", "4c", 0.0822, 0.6245, 0.1665], ["Se", "4c", 0.0814, 0.8758, 0.6656], ["Se", "4c", 0.0834, 0.3765, 0.6662], ["Se", "4c", 0.0845, 0.1244, 0.1669], ["Se", "4c", 0.25, 0.3762, 0.0013], ["Se", "4c", 0.2495, 0.626, 0.5011]], "relaxed_in": "r²SCAN", "starting_structure": "a guess, made by putting other elements into another crystal's structure, and relaxing or resizing it with learned potentials"}, "ground_state": {"method": "r²SCAN", "program": "dft", "energy_above_hull_meV_per_atom": 1, "band_gap_eV": 1.12, "magnetic_order": "none"}, "notes_on_the_results": {"notes": ["The gap with spin–orbit coupling is HSE06's, less the 0.02 eV that the coupling takes from the gap in r²SCAN on this structure."]}, "run_times": {"this_property": ["HSE06 single point with band energies (24 atoms, 45 k-points, bands at 4 k-points): 1.9 min on 32 vCPUs (AMD EPYC).", "r²SCAN+SOC single point with band energies (24 atoms, 24 k-points, with a search for the band edges over many further k-points): 4.0 min on 16 vCPUs (AMD EPYC).", "Together these used 2.1 vCPU-hours.", "Of these, the runs added for a study of the band edges with spin–orbit coupling (methods run: r²SCAN+SOC) used 63 vCPU-minutes.", "A calculation may also rest on runs that weren't added for it."]}}